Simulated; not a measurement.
{"property": "how strain changes a point defect's energies", "host": "rock-salt MgO", "formula": "MgO", "defect": "Ti on a site of Mg paired with an interstitial H", "symbol": "Ti_Mg–H_i", "method": "Plane-wave PAW DFT, in a supercell of 160 sites with one k-point away from Γ, Gaussian smearing of 0.01 eV and no symmetry, at 0 K and without vibrations, dispersion or spin–orbit coupling. Each charge starts from its own lowest site, structure and spin, which a search of many sites, rebonded shapes and random moves had found in r²SCAN and HSE06, without strain and with an older build. HSE06 relaxed the atoms to 0.005 eV/Å without strain, and to 0.01 at each strain of the series. DD-r²SCAN and r²SCAN each moved the atoms again, without strain. Each method has its own lattice and elastic constants, and its cutoff's middle is 510 eV in HSE06, 570 eV in DD-r²SCAN and 570 eV in r²SCAN. DD-r²SCAN is a dielectric-dependent global hybrid on r²SCAN, whose 33.3% of exact exchange is the inverse of r²SCAN's optical permittivity. G₀W₀ gives only the slope of the host's gap, on r²SCAN's orbitals and lattice and among 6×6×6 k-points. Each relaxed cell was searched for lower electronic states, with an open shell's net spin held. A strained one starts from the unstrained structure and magnetic order, so another form may come lower under strain. Dipoles come from the stress less the perfect supercell's, averaged over the defect's own symmetry. Charged formation energies have Kumagai and Oba's correction, with r²SCAN's static permittivity and its slope in the strain. Their dipoles take the band edge's own slope, in place of the program's estimated offset.", "known_error": "Against measurements, and as a share of their mean size, HSE06 missed the volumes of 12 dopants in Si, Ge, GaAs and diamond by 20% on average, the pressure shifts of 16 levels in Si, Ge, GaAs and InP by 19%, and the traceless dipoles of 6 defects in Si and diamond by 26%, with every clear sign right. Most of those levels' shifts are largely the band's own. No other host was checked, and so no oxide or nitride.", "definitions": "Strain and stress are positive in tension. The conventional cell's a lies along x and its b in the plane of x and y, and tensors are listed as xx, yy, zz, yz, xz and xy. The elastic dipole is minus the formation energy's slope in the strain, with the atoms' chemical potentials fixed. The relaxation volume is that energy's slope in the pressure, where 1 Å³ is 6.24 meV/GPa. It's the crystal's change of volume at a fixed number of sites. An atom's listed neighbours are only its nearest, and may leave out bonds that are over about a tenth longer. A charged defect's values depend on where its electrons go, and have the Fermi level tied to the valence band's top unless they name the conduction band. Where a strain splits either edge, dipoles and slopes take its mean, while the series takes the highest valence state and the lowest conduction one. Under biaxial strain the crystal is a film on the named plane with a free face, and under uniaxial stress a bar along the named direction with free sides, both by linear elasticity. Slopes are for the printed orientation under each equivalent plane or direction. The series takes at each sign the one that lowers the energy most, as if the defect could turn. Each charge is oriented and turned by itself, so the difference of two charges' printed slopes needn't be a level's.", "notes": ["By the search it can also take the charge +2 and +3, at which it wasn't strained.", "All the methods share a supercell and k-point that needn't have the host's symmetry. Where an unpaired electron has nearly equal orbitals to choose from, that can pick one or turn the dipole."], "host_crystal": {"space_group": "Fm-3m", "a_b_c_Å": {"HSE06": [4.202, 4.202, 4.202], "DD-r²SCAN": [4.166, 4.166, 4.166], "r²SCAN": [4.204, 4.204, 4.204]}, "volume_per_atom_Å3": {"HSE06": 9.27, "DD-r²SCAN": 9.04, "r²SCAN": 9.29}, "bulk_modulus_GPa": {"HSE06": 167, "DD-r²SCAN": 181, "r²SCAN": 167}, "elastic_constants_in_HSE06_GPa": {"C11": 306, "C12": 97, "C44": 155}, "band_gap_eV": {"HSE06": 6.55, "DD-r²SCAN": 8.94, "r²SCAN": 5.69}, "gap_under_pressure_meV_per_GPa": {"HSE06": 64.5, "DD-r²SCAN": 64.7, "r²SCAN": 61.2, "G₀W₀": 73.0}, "dipole_to_add_per_unit_charge_for_the_conduction_band_in_HSE06_eV": [10.8, 10.8, 10.8, 0.0, 0.0, 0.0]}, "states": [{"charge": 1, "net_spin_μB": 0, "structure_in_HSE06": {"point_group_within_0.1_Å": "3m", "in_words": "One H lies between the sites, with 1 Ti at 1.54 Å and 3 Mg at 1.93 Å. One Ti has 1 H at 1.54 Å, 6 O at 2.07 to 2.09 Å and 3 Mg at 2.92 Å, and lies on a site of Mg, which in the perfect crystal has 6 neighbours at a mean 2.10 Å.", "nearest_atoms_Å": ["H -0.44 -0.45 0.45", "Ti 0.44 0.45 -0.45", "O -1.61 0.63 -0.64", "O 0.63 0.63 1.61", "O 0.63 -1.61 -0.64", "Mg -1.62 0.54 1.62", "Mg 0.54 -1.62 1.62", "Mg -1.62 -1.62 -0.54", "O 0.50 2.53 -0.50", "O 0.50 0.50 -2.53", "O 2.53 0.50 -0.50"]}, "Bader_charges_and_volumes_in_HSE06": "H -0.37 e and 3.7 Å³; Ti +2.14 e and 7.2 Å³; the perfect host's Mg +1.74 e and 4.5 Å³; the perfect host's O -1.74 e and 14.1 Å³", "elastic_dipole_eV": {"HSE06": [5.6, 5.6, 5.6, 1.5, 1.5, -1.5], "DD-r²SCAN": [6.1, 6.1, 6.1, 1.7, 1.7, -1.7], "r²SCAN": [6.1, 6.1, 6.1, 1.4, 1.4, -1.4]}, "relaxation_volume_Å3": {"HSE06": 5.4, "DD-r²SCAN": 5.4, "r²SCAN": 5.8}, "relaxation_volume_with_the_Fermi_level_at_the_conduction_band_Å3": {"HSE06": 15.7, "DD-r²SCAN": 15.8, "r²SCAN": 15.6}, "slopes_of_the_formation_energy": {"meV_per_%_of_biaxial_strain": {"(0 0 1), (0 1 0), (1 0 0)": {"HSE06": -76, "DD-r²SCAN": -85, "r²SCAN": -84}}, "meV_per_%_of_strain_under_uniaxial_stress": {"[1 1 0], [1 0 -1], [0 1 -1]": {"HSE06": -20, "DD-r²SCAN": -22, "r²SCAN": -25}, "[1 -1 0], [0 1 1], [1 0 1]": {"HSE06": -52, "DD-r²SCAN": -58, "r²SCAN": -55}}}}, {"charge": 0, "net_spin_μB": 1, "structure_in_HSE06": {"point_group_within_0.04_Å": "m", "in_words": "One H lies between the sites, with 1 Ti at 1.62 Å and 3 Mg at 1.84 to 1.88 Å. One Ti has 1 H at 1.62 Å, 6 O at 2.14 to 2.18 Å and 12 Mg at 2.87 to 3.09 Å, and lies on a site of Mg, which in the perfect crystal has 6 neighbours at a mean 2.10 Å. The largest moments, in μB, are 0.86 on Ti.", "nearest_atoms_Å": ["H 0.47 -0.46 -0.46", "Ti -0.47 0.46 0.46", "Mg 1.56 -1.56 0.54", "Mg 1.56 0.54 -1.56", "Mg -0.54 -1.58 -1.58", "O -0.69 -1.66 0.66", "O -0.70 0.66 -1.66", "O 1.68 0.68 0.68", "O -0.54 2.61 0.54", "O -0.54 0.54 2.61", "O -2.65 0.53 0.53", "Mg -0.57 2.67 -1.59", "Mg 1.58 2.67 0.56", "Mg -0.57 -1.59 2.67", "Mg 1.58 0.56 2.67", "Mg -2.70 0.56 -1.59", "Mg -2.70 -1.59 0.56", "Mg -2.66 2.64 0.53", "Mg -2.66 0.53 2.63", "Mg -0.55 2.65 2.65"]}, "Bader_charges_and_volumes_in_HSE06": "H -0.58 e and 4.3 Å³; Ti +1.86 e and 8.3 Å³", "elastic_dipole_eV": {"HSE06": [9.1, 7.9, 7.9, -0.2, 1.1, 1.1], "DD-r²SCAN": [9.2, 9.2, 9.2, -0.9, 0.9, 0.9], "r²SCAN": [9.2, 7.9, 7.9, -0.3, 1.2, 1.2]}, "relaxation_volume_Å3": {"HSE06": 8.0, "DD-r²SCAN": 8.2, "r²SCAN": 8.0}, "slopes_of_the_formation_energy": {"meV_per_%_of_biaxial_strain": {"(0 0 1), (0 1 0)": {"HSE06": -120, "DD-r²SCAN": -129, "r²SCAN": -122}, "(1 0 0)": {"HSE06": -101, "DD-r²SCAN": -129, "r²SCAN": -102}}, "meV_per_%_of_strain_under_uniaxial_stress": {"[1 1 0], [1 0 1]": {"HSE06": -69, "DD-r²SCAN": -69, "r²SCAN": -70}, "[1 -1 0], [1 0 -1], [0 1 1]": {"HSE06": -45, "DD-r²SCAN": -51, "r²SCAN": -46}, "[0 1 -1]": {"HSE06": -50, "DD-r²SCAN": -69, "r²SCAN": -51}}}}, {"charge": -1, "net_spin_μB": 2, "structure_in_HSE06": {"point_group_within_0.04_Å": "3m", "in_words": "One H lies between the sites, with 1 Ti at 1.69 Å and 3 Mg at 1.79 Å. One Ti has 1 H at 1.69 Å, 6 O at 2.22 to 2.24 Å, 3 Mg at 2.84 Å and 9 Mg at 3.00 to 3.06 Å, and lies on a site of Mg, which in the perfect crystal has 6 neighbours at a mean 2.10 Å. The largest moments, in μB, are 1.58 on Ti.", "nearest_atoms_Å": ["H -0.49 -0.49 0.49", "Ti 0.49 0.49 -0.49", "Mg -1.52 0.54 1.52", "Mg -1.52 -1.52 -0.55", "Mg 0.54 -1.52 1.52", "O 0.70 0.70 1.74", "O 0.70 -1.73 -0.70", "O -1.74 0.70 -0.70", "O 0.56 0.55 -2.71", "O 2.71 0.56 -0.55", "O 0.56 2.71 -0.55", "Mg 0.57 2.68 1.56", "Mg 2.68 0.57 1.56", "Mg 0.57 -1.56 -2.68", "Mg -1.56 2.68 -0.57", "Mg -1.56 0.57 -2.68", "Mg 2.68 -1.56 -0.57", "Mg 2.65 2.65 -0.55", "Mg 0.55 2.65 -2.65", "Mg 2.65 0.55 -2.65"]}, "Bader_charges_and_volumes_in_HSE06": "H -0.71 e and 4.7 Å³; Ti +1.43 e and 9.8 Å³", "elastic_dipole_eV": {"HSE06": [13.4, 13.4, 13.4, 0.5, 0.5, -0.5], "DD-r²SCAN": [14.7, 14.7, 14.7, 0.4, 0.4, -0.4], "r²SCAN": [13.1, 13.1, 13.1, 0.7, 0.7, -0.7]}, "relaxation_volume_Å3": {"HSE06": 12.9, "DD-r²SCAN": 13.0, "r²SCAN": 12.6}, "relaxation_volume_with_the_Fermi_level_at_the_conduction_band_Å3": {"HSE06": 2.5, "DD-r²SCAN": 2.7, "r²SCAN": 2.8}, "slopes_of_the_formation_energy": {"meV_per_%_of_biaxial_strain": {"(0 0 1), (0 1 0), (1 0 0)": {"HSE06": -183, "DD-r²SCAN": -206, "r²SCAN": -182}}, "meV_per_%_of_strain_under_uniaxial_stress": {"[1 1 0], [1 0 -1], [0 1 -1]": {"HSE06": -82, "DD-r²SCAN": -92, "r²SCAN": -79}, "[1 -1 0], [0 1 1], [1 0 1]": {"HSE06": -93, "DD-r²SCAN": -101, "r²SCAN": -94}}}}], "levels": [{"transition": "(+1/0)", "above_the_valence_band_eV": {"HSE06": 4.05, "DD-r²SCAN": 4.94, "r²SCAN": 3.5}, "growth_of_its_distance_from_the_valence_band_meV_per_GPa": {"HSE06": 16, "DD-r²SCAN": 17, "r²SCAN": 14}, "growth_of_its_distance_from_the_conduction_band_meV_per_GPa": {"HSE06": 48, "DD-r²SCAN": 48, "r²SCAN": 48}}, {"transition": "(0/-1)", "above_the_valence_band_eV": {"HSE06": 5.58, "DD-r²SCAN": 6.64, "r²SCAN": 4.88}, "growth_of_its_distance_from_the_valence_band_meV_per_GPa": {"HSE06": 31, "DD-r²SCAN": 30, "r²SCAN": 29}, "growth_of_its_distance_from_the_conduction_band_meV_per_GPa": {"HSE06": 34, "DD-r²SCAN": 34, "r²SCAN": 32}}], "agreement_of_the_methods": "Each of the defect's volumes and slopes has 3 methods. Of the 20 that aren't close to zero, they agree on every sign, and their range is a median 9% of the largest size. They agree on the order of the charges' volumes.", "series_in_HSE06": {"hydrostatic_pressure": {"volume_change_%": [-1.5, 0.0, 1.5], "pressure_GPa": [2.59, 0.0, -2.42], "band_gap_eV": [6.718, 6.554, 6.395], "charge_+1": {"change_in_formation_energy_meV": [86, 0, -82], "the_same_at_the_conduction_band_meV": [249, 0, -241], "mean_distance_from_H_to_its_1_nearest_Ti_Å": [1.536, 1.54, 1.544], "mean_distance_from_Ti_to_its_1_nearest_H_Å": [1.536, 1.54, 1.544]}, "charge_0": {"change_in_formation_energy_meV": [127, 0, -122], "mean_distance_from_H_to_its_1_nearest_Ti_Å": [1.611, 1.618, 1.626], "mean_distance_from_Ti_to_its_1_nearest_H_Å": [1.611, 1.618, 1.626]}, "charge_-1": {"change_in_formation_energy_meV": [203, 0, -198], "mean_distance_from_H_to_its_1_nearest_Ti_Å": [1.678, 1.688, 1.698], "mean_distance_from_Ti_to_its_1_nearest_H_Å": [1.678, 1.688, 1.698]}, "(+1/0)_above_the_valence_band_eV": [4.089, 4.048, 4.007], "(0/-1)_above_the_valence_band_eV": [5.653, 5.577, 5.501]}, "biaxial_strain_on_(0 0 1)_unless_another_is_named": {"strain_%": [-2.0, -1.0, 0.0, 1.0, 2.0], "stress_GPa": [-7.76, -3.63, 0.0, 3.2, 6.02], "volume_change_per_unit_strain": 1.36, "band_gap_eV": [6.792, 6.671, 6.554, 6.392, 6.232], "rise_of_the_valence_top_beyond_its_mean_slope_meV": [51, 29, 0, 15, 28], "charge_+1": {"change_in_formation_energy_meV": [195, 102, 0, -63, -134], "the_same_at_the_conduction_band_meV": [432, 219, 0, -226, -456], "mean_distance_from_H_to_its_1_nearest_Ti_Å": [1.533, 1.536, 1.54, 1.546, 1.552], "mean_distance_from_Ti_to_its_1_nearest_H_Å": [1.533, 1.536, 1.54, 1.546, 1.552]}, "charge_0": {"plane": ["(1 0 0)", "(1 0 0)", null, "(0 0 1)", "(0 0 1)"], "change_in_formation_energy_meV": [189, 98, 0, -122, -251], "mean_distance_from_H_to_its_1_nearest_Ti_Å": [1.607, 1.612, 1.618, 1.626, 1.637], "mean_distance_from_Ti_to_its_1_nearest_H_Å": [1.607, 1.612, 1.618, 1.626, 1.637]}, "charge_-1": {"change_in_formation_energy_meV": [291, 148, 0, -202, -411], "mean_distance_from_H_to_its_1_nearest_Ti_Å": [1.676, 1.68, 1.688, 1.699, 1.714], "mean_distance_from_Ti_to_its_1_nearest_H_Å": [1.676, 1.68, 1.688, 1.699, 1.714]}, "(+1/0)_above_the_valence_band_eV": [4.042, 4.043, 4.048, 3.989, 3.93], "(0/-1)_above_the_valence_band_eV": [5.679, 5.628, 5.577, 5.498, 5.417]}, "uniaxial_stress_along_[1 1 0]_unless_another_is_named": {"strain_%": [-1.0, 0.0, 1.0], "stress_GPa": [-3.36, 0.0, 3.15], "volume_change_per_unit_strain": 0.65, "band_gap_eV": [6.59, 6.554, 6.438], "rise_of_the_valence_top_beyond_its_mean_slope_meV": [33, 0, 45], "charge_+1": {"direction": ["[1 1 0]", null, "[1 -1 0]"], "change_in_formation_energy_meV": [52, 0, -8], "the_same_at_the_conduction_band_meV": [88, 0, -124], "mean_distance_from_H_to_its_1_nearest_Ti_Å": [1.536, 1.54, 1.541], "mean_distance_from_Ti_to_its_1_nearest_H_Å": [1.536, 1.54, 1.541]}, "charge_0": {"direction": ["[1 -1 0]", null, "[1 1 0]"], "change_in_formation_energy_meV": [43, 0, -71], "mean_distance_from_H_to_its_1_nearest_Ti_Å": [1.612, 1.618, 1.618], "mean_distance_from_Ti_to_its_1_nearest_H_Å": [1.612, 1.618, 1.618]}, "charge_-1": {"direction": ["[1 1 0]", null, "[1 -1 0]"], "change_in_formation_energy_meV": [46, 0, -139], "mean_distance_from_H_to_its_1_nearest_Ti_Å": [1.68, 1.688, 1.688], "mean_distance_from_Ti_to_its_1_nearest_H_Å": [1.68, 1.688, 1.688]}, "(+1/0)_above_the_valence_band_eV": [4.039, 4.048, 3.984], "(0/-1)_above_the_valence_band_eV": [5.58, 5.577, 5.509]}}, "run_times": ["HSE06 relaxation and search for lower states of the perfect supercell, in the DFT code (160 atoms): 27 s on one H100.", "HSE06 relaxation and search for lower states, in the DFT code, 3 runs (161 atoms): 28 to 47 s each on one H100.", "HSE06 relaxations and searches for lower states under strain of the perfect supercell, in the DFT code (160 atoms): 40 s on one H100.", "HSE06 relaxations and searches for lower states under strain of the perfect supercell, in the DFT code, 4 runs (160 atoms): 38 to 85 s each on one H200.", "HSE06 relaxations and searches for lower states under strain, in the DFT code, 3 runs (161 atoms): 172 to 284 s each on one H100.", "DD-r²SCAN relaxation and search for lower states of the perfect supercell, in the DFT code (160 atoms): 33 s on one H200.", "DD-r²SCAN relaxation and search for lower states, in the DFT code, 3 runs (161 atoms): 44 to 66 s each on one H100.", "r²SCAN relaxation and search for lower states of the perfect supercell, in the DFT code (160 atoms): 104 s on 8 vCPUs (AMD EPYC).", "r²SCAN relaxation and search for lower states, in the DFT code, 3 runs (161 atoms): 204 to 596 s each on 8 vCPUs (AMD EPYC, Intel Xeon)."]}